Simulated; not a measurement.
{"material": "P6₃/mmc K₃Sb(0001) on P-42₁m AgYTe₂(001)", "family": "junctions of semiconductors and insulators", "design": {"substrate": "AgYTe2", "film": "K3Sb", "fit": 1}, "method": "One abrupt interface between two stoichiometric slabs in vacuum, at 0 K, with the film strained to the substrate. Indices are on the axes of each space group's standard setting. Each crystal was relaxed beforehand in r²SCAN+rVV10 in VASP. The learned potential PET-MAD ranked its faces and endings, and with D3 chose the arrangement, and but for magnetic metals and some other magnets set the film's thinning and inner displacements and each slab's far face, which DFT holds as they are. r²SCAN+rVV10 in our DFT code (PAW, 480 eV, dipole correction) relaxed up to 6 Å on each side of the interface, and the same atoms of each slab alone, for up to three pairs of endings. The values are those of the pair with the highest work of separation less the cost of its two cuts, which is the potential's less what the bare slabs gain in DFT. Band edges are those of the unstrained bulk crystals in HSE06, plus any spin–orbit shift from r²SCAN in VASP, lined up by the atoms' potentials in each slab's middle, and followed to the interface along any field there.", "check_against_measurements": {"summary": "The valence offsets were compared with published measurements on 103 pairs, whatever face was measured, and the conduction offsets on 40, many of them derived from measured gaps. They were 0.91 and 0.93 eV off (root mean square). Half of the valence offsets were within 0.38 eV, but 19 missed by over 1 eV, and the worst by 3.9 eV. Sorted afterwards, those with a face that is said to be made neutral by a partly filled plane, or with a warning of a field, did no better than predicting no change, and those with a gap of over 6 eV were about 1.2 eV off. The work and the dipole are unchecked. About a fifth of the library was added after this comparison: most of its magnets, ordered alloys and semimetals, every crystal of over 24 atoms, and those with Pr, Nd or a noble gas.", "properties": {"valence offset": {"bar": "missed, with a mean error in a change of 0.92 eV, against a bar of 0.35 and 1.76 for predicting no change", "least_change_taken_as_resolved": "0.95 eV"}, "conduction offset": {"bar": "missed, with a mean error in a change of 0.70 eV, against a bar of 0.35 and 1.42 for predicting no change", "least_change_taken_as_resolved": "0.95 eV"}}}, "warnings": ["Nothing tests how far the two crystals would react in time, or whether this interface could be grown. Other faces, endings or oxygen contents can give very different values."], "caution": "Some of these results are doubtful; see the notes after them.", "substrate": {"formula": "AgYTe2", "space_group": "P-42_1m", "lattice_lengths_A": [7.124, 7.124, 4.634], "face": "(001)", "cells_in_the_ending": 1, "outer_planes_before_relaxing": "Te₂, Y at 0.4 Å, Ag₂ at 1.3 Å, Y at 2.3 Å", "on_the_relaxed_bare_face": "each element's outermost atom lies at a depth of 0.0 Å for Te, 0.9 Å for Y and 1.4 Å for Ag", "hse06_gap_eV": 1.44, "r2scan_rvv10_gap_without_spin_orbit_coupling_eV": 1.08, "spin_orbit_coupling_included": true, "bare_ionisation_energy_eV": 5.11, "bare_electron_affinity_eV": 3.67}, "film": {"formula": "K3Sb", "space_group": "P6_3/mmc", "lattice_lengths_A": [6.03, 6.03, 10.693], "face": "(0001)", "cells_in_the_ending": 1, "outer_planes_before_relaxing": "K, KSb at 1.8 Å", "on_the_relaxed_bare_face": "each element's outermost atom lies at a depth of 0.0 Å for K and 1.8 Å for Sb", "note": "The lattice lengths are the unstrained crystal's, and the bare levels the strained film's.", "hse06_gap_eV": 0.87, "r2scan_rvv10_gap_without_spin_orbit_coupling_eV": 0.79, "spin_orbit_coupling_included": true, "bare_ionisation_energy_eV": 2.41, "bare_electron_affinity_eV": 1.54}, "fit": "5 cells of K₃Sb(0001) on 3 of AgYTe₂(001), with [1-100] along [110], in 152.3 Å² and 220 atoms; the film is strained by +0.2% and −3.5% in the plane and +0.7% along its normal", "values": {"valence_offset_eV": 0.85, "conduction_offset_eV": 0.28, "work_of_separation_J_per_m2": 0.42, "shortest_distance_across_A": 3.01, "interface_dipole_eV": -1.85, "alignment": "staggered (type II), with the lower conduction edge in AgYTe₂ and the higher valence edge in K₃Sb"}, "standard_errors": {}, "definitions": {"valence_offset_eV": "The film's valence edge less the substrate's.", "conduction_offset_eV": "The film's conduction edge less the substrate's.", "work_of_separation_J_per_m2": "The energy to part the interface into two relaxed slabs, with the film still strained.", "shortest_distance_across_A": "The shortest distance between an atom of the substrate and one of the film.", "interface_dipole_eV": "How far joining raises the film's levels against the substrate's, from where a common vacuum level puts them."}, "search": ["the learned potential PET-MAD, with D3's dispersion, relaxed 32 placings, and has a work of separation of 0.47 J/m² for this one", "AgYTe₂ ends, before relaxing and in one cell of its face, in Te₂, Y at 0.4 Å, Ag₂ at 1.3 Å, Y at 2.3 Å", "K₃Sb ends, before relaxing and in one cell of its face, in K, KSb at 1.8 Å"], "other_endings": [], "bonding": "shortest distance across 3.01 Å (Sb–Y, the film's atom first); contacts within 1.17 times their covalent radii and 0.7 Å of both atoms' shortest: Sb–Y 0.7 per nm² at 3.01 Å, K–Te 8.5 per nm² at 3.21–3.94 Å, K–Y 0.7 per nm² at 3.70 Å, K–Ag 1.3 per nm² at 3.81–3.90 Å", "structure": {"cell_A": [[7.124, 7.124, 0.0], [-14.249, 7.124, 0.0], [0.0, 0.0, 64.0]], "symbols": "Te Te Y Ag Ag Y Te Te Te Te Y Ag Ag Y Te Te Te Te Y Ag Ag Y Te Te Te Te Y Ag Ag Y Te Te Te Te Y Ag Ag Y Te Te Te Te Y Ag Ag Y Te Te Te Te Y Ag Ag Y Te Te Te Te Y Ag Ag Y Te Te Te Te Y Ag Ag Y Te Te Te Te Y Ag Ag Y Te Te Te Te Y Ag Ag Y Te Te Te Te Y Ag Ag Y Te Te Te Te Y Ag Ag Y Te Te Te Te Y Ag Ag Y Te Te Te Te Y Ag Ag Y Te Te K K Sb K K K Sb K K K Sb K K K Sb K K K Sb K K K Sb K K K Sb K K K Sb K K K Sb K K K Sb K K K Sb K K K Sb K K K Sb K K K Sb K K K Sb K K K Sb K K K Sb K K K Sb K K K Sb K K K Sb K K K Sb K K K Sb K K K Sb K K K Sb K K K Sb K", "substrate_atoms": 120, "positions_from_the_learned_potential_A": [[-5.11, 8.68, 7.55], [-9.14, 5.59, 7.55], [-7.13, 10.69, 8.41], [-7.12, 7.13, 8.91], [-3.56, 10.69, 8.9], [-3.56, 7.13, 9.71], [-5.61, 12.2, 10.38], [-1.52, 9.18, 10.38], [-5.0, 8.57, 12.24], [-9.24, 5.68, 12.24], [-7.12, 10.69, 12.63], [-7.12, 7.12, 13.57], [-3.56, 10.69, 13.57], [-3.56, 7.12, 14.51], [-5.68, 12.13, 14.89], [-1.44, 9.24, 14.89], [-5.0, 8.57, 16.88], [-9.24, 5.68, 16.88], [-7.12, 10.69, 17.26], [-7.12, 7.12, 18.2], [-3.56, 10.69, 18.2], [-3.56, 7.12, 19.14], [-5.68, 12.13, 19.53], [-1.44, 9.24, 19.53], [-5.0, 8.57, 21.51], [-9.24, 5.68, 21.51], [-7.12, 10.69, 21.9], [-7.12, 7.12, 22.84], [-3.56, 10.69, 22.84], [-3.56, 7.12, 23.77], [-5.7, 12.13, 24.2], [-1.43, 9.24, 24.19], [-5.0, 8.73, 26.11], [-9.1, 5.59, 25.94], [-7.2, 10.81, 26.61], [-7.15, 7.25, 27.37], [-3.41, 10.72, 27.47], [-3.49, 7.16, 28.09], [-5.41, 12.35, 28.84], [-1.44, 9.16, 28.98], [-12.23, 8.68, 7.55], [5.11, 5.59, 7.55], [-0.0, 3.57, 8.41], [0.0, 0.0, 8.91], [3.56, 3.57, 8.9], [-10.69, 7.13, 9.71], [1.51, 5.08, 10.38], [-8.64, 9.18, 10.38], [-12.13, 8.57, 12.24], [5.0, 5.68, 12.24], [0.0, 3.56, 12.63], [0.0, 0.0, 13.57], [-10.69, 10.69, 13.57], [-10.69, 7.12, 14.51], [1.44, 5.0, 14.89], [-8.57, 9.24, 14.89], [-12.13, 8.57, 16.88], [5.0, 5.68, 16.88], [0.0, 3.56, 17.26], [0.0, 0.0, 18.2], [-10.69, 10.69, 18.2], [-10.69, 7.12, 19.14], [1.44, 5.0, 19.53], [-8.57, 9.24, 19.53], [-12.13, 8.57, 21.51], [5.0, 5.68, 21.51], [0.0, 3.56, 21.9], [0.0, 0.0, 22.84], [-10.69, 10.69, 22.84], [-10.69, 7.12, 23.77], [1.44, 5.01, 24.18], [-8.56, 9.27, 24.22], [-12.19, 8.66, 25.92], [4.99, 5.85, 26.44], [-0.07, 3.52, 26.55], [0.1, 0.13, 27.5], [-10.51, 10.57, 27.35], [-10.58, 7.21, 27.79], [1.61, 4.88, 28.57], [-8.61, 9.14, 28.95], [2.02, 8.68, 7.55], [-2.01, 5.59, 7.55], [-7.13, 3.57, 8.41], [0.0, 7.13, 8.91], [-3.56, 3.57, 8.9], [3.56, 7.13, 9.71], [-5.61, 5.08, 10.38], [-1.52, 2.05, 10.38], [2.12, 8.57, 12.24], [-2.12, 5.68, 12.24], [-7.12, 3.56, 12.63], [-0.0, 7.12, 13.57], [-3.56, 3.56, 13.57], [3.56, 7.12, 14.51], [-5.68, 5.0, 14.89], [-1.44, 2.12, 14.89], [2.12, 8.57, 16.88], [-2.12, 5.68, 16.88], [-7.12, 3.56, 17.26], [-0.0, 7.12, 18.2], [-3.56, 3.56, 18.2], [3.56, 7.12, 19.14], [-5.68, 5.0, 19.53], [-1.44, 2.12, 19.53], [2.12, 8.57, 21.51], [-2.12, 5.68, 21.51], [-7.12, 3.56, 21.9], [-0.0, 7.12, 22.84], [-3.56, 3.56, 22.84], [3.56, 7.12, 23.77], [-5.67, 4.99, 24.19], [-1.46, 2.11, 24.16], [2.15, 8.56, 26.28], [-2.09, 5.65, 26.06], [0.06, 10.61, 26.6], [-0.01, 7.07, 27.5], [-3.56, 3.59, 27.56], [3.31, 7.32, 28.86], [-5.66, 5.25, 28.72], [-1.46, 2.18, 28.96], [-5.51, 3.7, 56.45], [-0.77, 8.44, 54.64], [-8.87, 4.61, 54.7], [-5.53, 3.69, 52.86], [-8.83, 4.66, 51.06], [-0.75, 8.46, 49.27], [-5.48, 3.73, 49.27], [-8.83, 4.66, 47.47], [-5.51, 3.7, 45.68], [-0.76, 8.45, 43.88], [-8.86, 4.63, 43.88], [-5.51, 3.7, 42.08], [-8.83, 4.66, 40.29], [-0.75, 8.46, 38.5], [-5.48, 3.73, 38.5], [-8.83, 4.66, 36.7], [-5.68, 4.12, 34.85], [-0.91, 8.41, 32.49], [-8.86, 4.62, 33.29], [-5.58, 3.47, 31.4], [-9.78, 7.98, 56.45], [-5.04, 12.71, 54.64], [1.11, 1.76, 54.7], [-9.8, 7.96, 52.86], [1.15, 1.81, 51.06], [-5.03, 12.73, 49.27], [-9.76, 8.0, 49.27], [1.15, 1.81, 47.47], [-9.79, 7.97, 45.68], [-5.04, 12.72, 43.88], [1.12, 1.78, 43.88], [-9.79, 7.97, 42.08], [1.15, 1.81, 40.29], [-5.03, 12.73, 38.5], [-9.76, 8.0, 38.5], [1.15, 1.81, 36.7], [-9.58, 8.22, 34.79], [-5.01, 12.68, 34.34], [1.16, 1.68, 33.3], [-10.53, 7.11, 31.47], [-4.08, 9.4, 56.45], [-6.47, 7.01, 54.64], [-7.44, 10.31, 54.7], [-4.1, 9.39, 52.86], [-7.4, 10.36, 51.06], [-6.45, 7.03, 49.27], [-4.06, 9.43, 49.27], [-7.4, 10.36, 47.47], [-4.09, 9.4, 45.68], [-6.46, 7.02, 43.88], [-7.43, 10.33, 43.88], [-4.09, 9.4, 42.08], [-7.4, 10.36, 40.29], [-6.45, 7.03, 38.5], [-4.06, 9.43, 38.5], [-7.4, 10.36, 36.7], [-4.15, 9.07, 34.73], [-6.6, 7.11, 32.01], [-7.33, 10.41, 33.26], [-4.25, 10.2, 31.26], [0.19, 5.13, 56.45], [-2.19, 2.74, 54.64], [-3.17, 6.04, 54.7], [0.17, 5.11, 52.86], [-3.13, 6.08, 51.06], [-2.18, 2.76, 49.27], [0.21, 5.15, 49.27], [-3.13, 6.08, 47.47], [0.19, 5.12, 45.68], [-2.19, 2.75, 43.88], [-3.16, 6.05, 43.88], [0.19, 5.12, 42.08], [-3.13, 6.08, 40.29], [-2.18, 2.76, 38.5], [0.21, 5.15, 38.5], [-3.13, 6.08, 36.7], [0.26, 4.93, 34.6], [-2.12, 2.55, 32.52], [-3.2, 5.94, 33.07], [-0.41, 5.08, 31.03], [5.89, 6.55, 56.45], [3.51, 4.16, 54.64], [2.53, 7.46, 54.7], [5.87, 6.54, 52.86], [2.57, 7.51, 51.06], [3.52, 4.18, 49.27], [5.91, 6.58, 49.27], [2.57, 7.51, 47.47], [5.89, 6.55, 45.68], [3.51, 4.17, 43.88], [2.54, 7.48, 43.88], [5.89, 6.55, 42.08], [2.57, 7.51, 40.29], [3.52, 4.18, 38.5], [5.91, 6.58, 38.5], [2.57, 7.51, 36.7], [5.61, 6.36, 34.6], [3.55, 3.8, 31.69], [2.68, 7.24, 31.88], [-7.62, 13.5, 31.18]], "relaxed_positions_A": [[-5.11, 8.68, 7.55], [-9.14, 5.59, 7.55], [-7.13, 10.69, 8.41], [-7.12, 7.13, 8.91], [-3.56, 10.69, 8.9], [-3.56, 7.13, 9.71], [-5.61, 12.2, 10.38], [-1.52, 9.18, 10.38], [-5.0, 8.57, 12.24], [-9.24, 5.68, 12.24], [-7.12, 10.69, 12.63], [-7.12, 7.12, 13.57], [-3.56, 10.69, 13.57], [-3.56, 7.12, 14.51], [-5.68, 12.13, 14.89], [-1.44, 9.24, 14.89], [-5.0, 8.57, 16.88], [-9.24, 5.68, 16.88], [-7.12, 10.69, 17.26], [-7.12, 7.12, 18.2], [-3.56, 10.69, 18.2], [-3.56, 7.12, 19.14], [-5.68, 12.13, 19.53], [-1.44, 9.24, 19.53], [-5.0, 8.57, 21.51], [-9.24, 5.68, 21.51], [-7.12, 10.69, 21.9], [-7.12, 7.12, 22.84], [-3.56, 10.69, 22.84], [-3.56, 7.12, 23.77], [-5.7, 12.13, 24.18], [-1.42, 9.23, 24.17], [-4.96, 8.68, 26.2], [-9.11, 5.6, 25.94], [-7.17, 10.79, 26.64], [-7.18, 7.28, 27.36], [-3.38, 10.72, 27.49], [-3.47, 7.11, 28.28], [-5.43, 12.31, 28.81], [-1.4, 9.19, 28.96], [-12.23, 8.68, 7.55], [5.11, 5.59, 7.55], [-0.0, 3.57, 8.41], [0.0, 0.0, 8.91], [3.56, 3.57, 8.9], [-10.69, 7.13, 9.71], [1.51, 5.08, 10.38], [-8.64, 9.18, 10.38], [-12.13, 8.57, 12.24], [5.0, 5.68, 12.24], [0.0, 3.56, 12.63], [0.0, 0.0, 13.57], [-10.69, 10.69, 13.57], [-10.69, 7.12, 14.51], [1.44, 5.0, 14.89], [-8.57, 9.24, 14.89], [-12.13, 8.57, 16.88], [5.0, 5.68, 16.88], [0.0, 3.56, 17.26], [0.0, 0.0, 18.2], [-10.69, 10.69, 18.2], [-10.69, 7.12, 19.14], [1.44, 5.0, 19.53], [-8.57, 9.24, 19.53], [-12.13, 8.57, 21.51], [5.0, 5.68, 21.51], [0.0, 3.56, 21.9], [0.0, 0.0, 22.84], [-10.69, 10.69, 22.84], [-10.69, 7.12, 23.77], [1.43, 5.01, 24.17], [-8.55, 9.27, 24.2], [-12.21, 8.64, 25.92], [5.01, 5.83, 26.4], [-0.09, 3.53, 26.58], [0.09, 0.12, 27.51], [-10.48, 10.54, 27.29], [-10.59, 7.2, 27.82], [1.64, 4.88, 28.52], [-8.62, 9.16, 28.94], [2.02, 8.68, 7.55], [-2.01, 5.59, 7.55], [-7.13, 3.57, 8.41], [0.0, 7.13, 8.91], [-3.56, 3.57, 8.9], [3.56, 7.13, 9.71], [-5.61, 5.08, 10.38], [-1.52, 2.05, 10.38], [2.12, 8.57, 12.24], [-2.12, 5.68, 12.24], [-7.12, 3.56, 12.63], [0.0, 7.12, 13.57], [-3.56, 3.56, 13.57], [3.56, 7.12, 14.51], [-5.68, 5.0, 14.89], [-1.44, 2.12, 14.89], [2.12, 8.57, 16.88], [-2.12, 5.68, 16.88], [-7.12, 3.56, 17.26], [0.0, 7.12, 18.2], [-3.56, 3.56, 18.2], [3.56, 7.12, 19.14], [-5.68, 5.0, 19.53], [-1.44, 2.12, 19.53], [2.12, 8.57, 21.51], [-2.12, 5.68, 21.51], [-7.12, 3.56, 21.9], [0.0, 7.12, 22.84], [-3.56, 3.56, 22.84], [3.56, 7.12, 23.77], [-5.67, 4.99, 24.17], [-1.46, 2.12, 24.14], [2.14, 8.56, 26.25], [-2.11, 5.67, 26.12], [0.06, 10.6, 26.62], [0.0, 7.07, 27.54], [-3.57, 3.58, 27.59], [3.28, 7.35, 28.87], [-5.71, 5.21, 28.69], [-1.45, 2.16, 28.95], [-5.53, 3.72, 56.4], [-0.79, 8.45, 54.59], [-8.89, 4.62, 54.65], [-5.54, 3.7, 52.8], [-8.85, 4.67, 51.01], [-0.77, 8.47, 49.21], [-5.5, 3.74, 49.21], [-8.85, 4.67, 47.41], [-5.53, 3.71, 45.62], [-0.78, 8.46, 43.83], [-8.87, 4.64, 43.83], [-5.53, 3.71, 42.03], [-8.85, 4.67, 40.24], [-0.77, 8.47, 38.44], [-5.5, 3.74, 38.44], [-8.85, 4.67, 36.65], [-5.71, 4.2, 34.87], [-0.89, 8.41, 32.44], [-8.86, 4.62, 33.24], [-5.64, 3.53, 31.42], [-9.8, 7.99, 56.4], [-5.06, 12.72, 54.59], [1.09, 1.77, 54.65], [-9.82, 7.97, 52.8], [1.13, 1.82, 51.01], [-5.05, 12.74, 49.21], [-9.78, 8.01, 49.21], [1.13, 1.82, 47.41], [-9.8, 7.99, 45.62], [-5.06, 12.73, 43.83], [1.1, 1.79, 43.83], [-9.81, 7.98, 42.03], [1.13, 1.82, 40.24], [-5.05, 12.74, 38.44], [-9.78, 8.01, 38.44], [1.13, 1.82, 36.65], [-9.6, 8.24, 34.82], [-5.01, 12.7, 34.34], [1.15, 1.7, 33.23], [-10.49, 7.16, 31.52], [-4.1, 9.41, 56.4], [-6.49, 7.02, 54.59], [-7.46, 10.32, 54.65], [-4.12, 9.4, 52.8], [-7.42, 10.37, 51.01], [-6.47, 7.04, 49.21], [-4.08, 9.44, 49.21], [-7.42, 10.37, 47.41], [-4.1, 9.41, 45.62], [-6.48, 7.03, 43.83], [-7.45, 10.34, 43.83], [-4.11, 9.41, 42.03], [-7.42, 10.37, 40.24], [-6.47, 7.04, 38.44], [-4.08, 9.44, 38.44], [-7.42, 10.37, 36.65], [-4.15, 9.09, 34.73], [-6.62, 7.13, 31.98], [-7.35, 10.43, 33.18], [-4.24, 10.17, 31.26], [0.17, 5.14, 56.4], [-2.21, 2.75, 54.59], [-3.19, 6.05, 54.65], [0.16, 5.12, 52.8], [-3.15, 6.09, 51.01], [-2.2, 2.77, 49.21], [0.2, 5.16, 49.21], [-3.15, 6.09, 47.41], [0.17, 5.14, 45.62], [-2.21, 2.76, 43.83], [-3.17, 6.06, 43.83], [0.17, 5.13, 42.03], [-3.15, 6.09, 40.24], [-2.2, 2.77, 38.44], [0.2, 5.16, 38.44], [-3.15, 6.09, 36.65], [0.24, 4.93, 34.68], [-2.18, 2.56, 32.51], [-3.26, 5.99, 32.83], [-0.29, 4.97, 31.08], [5.87, 6.56, 56.4], [3.49, 4.17, 54.59], [2.51, 7.47, 54.65], [5.86, 6.55, 52.8], [2.55, 7.52, 51.01], [3.5, 4.19, 49.21], [5.9, 6.59, 49.21], [2.55, 7.52, 47.41], [5.87, 6.56, 45.62], [3.49, 4.18, 43.83], [2.52, 7.49, 43.83], [5.87, 6.56, 42.03], [2.55, 7.52, 40.24], [3.5, 4.19, 38.44], [5.9, 6.59, 38.44], [2.55, 7.52, 36.65], [5.61, 6.39, 34.64], [3.57, 3.84, 31.72], [2.63, 7.28, 31.81], [-7.61, 13.51, 31.18]], "largest_force_eV_per_A": 0.036}, "notes_on_the_results": {"warnings": ["The joined cell has rearranged, moving an atom of K in K₃Sb by 1.4 Å, and another search could end elsewhere."]}, "run_times": ["structure search with the learned potential PET-MAD and D3 (220 atoms): 505 s on 16 vCPUs (AMD EPYC).", "r²SCAN+rVV10 potentials and edges of a bulk crystal in our DFT code, 2 runs (8 atoms): 6 s each on 16 vCPUs (AMD EPYC).", "HSE06 band edges of a bulk crystal in our DFT code, 2 runs (8 atoms): 19 to 23 s each on 16 vCPUs (AMD EPYC, Intel Xeon).", "r²SCAN+rVV10 relaxation of a slab in our DFT code (220 atoms): 2,677 s on 60 vCPUs (Intel Xeon).", "r²SCAN+rVV10 single point of a slab in our DFT code (220 atoms): 546 s on 60 vCPUs (Intel Xeon).", "r²SCAN+rVV10 relaxation of a slab in our DFT code, 2 runs (100 to 120 atoms): 159 to 190 s each on 16 vCPUs (AMD EPYC, Intel Xeon).", "r²SCAN+rVV10 single point of a slab in our DFT code, 2 runs (100 to 120 atoms): 113 to 199 s each on 16 vCPUs (Intel Xeon).", "r²SCAN+rVV10 relaxation of a slab in our DFT code, with no result as it stopped with an error, 2 runs: 684 to 909 s each on 16 vCPUs (AMD EPYC).", "r²SCAN+rVV10 single point of a slab in our DFT code, with no result as it stopped with an error, 2 runs: 596 to 611 s each on 16 vCPUs (AMD EPYC)."]}